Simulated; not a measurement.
{"formula": "Ba5SiBi2", "space_group": "Pnma", "property": "band gap", "method": {"name": "HSE06, without phonons or spin–orbit coupling, but for the values that name the coupling", "program": "dft", "known_error": "In our tests on 56 compounds of Tl, Pb or Bi, HSE06 without spin–orbit coupling missed the measured gap by 0.5 eV on average, and was usually too wide."}, "notes": ["HSE06's band edges were sought on its k-mesh, at points where the ground state's bands lie at or near their edges, and where its own levels pointed to a narrower gap. So a place that symmetry doesn't fix is usually taken from those bands, and is only rough.", "The change that spin–orbit coupling makes to the gap is from HSE06 made self-consistent with it.", "In our tests on 16 gaps under 4 eV, HSE06 with the coupling was 0.2 eV narrower than measured on average, and it can be 1 eV narrower in an ionic crystal.", "Coordinates of k are in the reciprocal axes of the conventional cell."], "caution": "The crystal's structure or ground state is in some doubt; see the notes after the results.", "values": {"band_gap_eV": 0.86, "gap_type": "indirect", "valence_top_at": "near k = (0, 0, 0.2)", "conduction_bottom_at": "Γ", "least_direct_gap_eV": 0.9, "least_direct_gap_at": "Γ", "band_gap_with_spin_orbit_eV": 0.59, "gap_type_with_spin_orbit": "direct, or nearly so", "least_direct_gap_with_spin_orbit_eV": 0.59}, "structure": {"cell": {"a": 14.158, "b": 10.517, "c": 8.969}, "sites": [["Ba", "4c", 0, 0.25, 0.0594], ["Ba", "4c", 0.2002, 0.25, 0.6472], ["Ba", "4c", 0.2846, 0.25, 0.1695], ["Ba", "8d", 0.074, 0.5264, 0.3195], ["Si", "4c", 0.0112, 0.25, 0.4405], ["Bi", "8d", 0.1684, 0.006, 0.9367]], "relaxed_in": "r²SCAN+rVV10", "starting_structure": "a guess, made by putting other elements into another crystal's structure, and relaxing or resizing it with learned potentials"}, "ground_state": {"method": "r²SCAN+rVV10", "program": "dft", "energy_above_hull_meV_per_atom": 0, "band_gap_eV": 0.75, "band_gap_with_spin_orbit_eV": 0.51, "magnetic_order": "none"}, "notes_on_the_results": {"notes": ["At their nearest, the two edges' k-points lie 0.14 Å⁻¹ apart.", "The coupling changes the ground state's gap by at most a third, and on average narrows its direct gaps by under a third of the least one, so the bands are taken not to be inverted by it.", "The remaining notes are on the crystal's structure and ground state.", "The ground state's band edges weren't searched for again with spin–orbit coupling, so its gap with that may be too wide."]}, "run_times": {"this_property": ["HSE06 single point with band energies, 2 runs (32 atoms): 48 s (4 k-points, bands at 8 k-points) and 63 s (8 k-points, bands at 6 k-points) on 32 vCPUs (AMD EPYC).", "HSE06+SOC single point with band energies (32 atoms, 8 k-points, bands at 1 k-point): 4.3 min on 32 vCPUs (AMD EPYC).", "Together these used 3.3 vCPU-hours."]}}